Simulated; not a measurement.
{"subject": "Diffusion of Al in place of Si, with one Si vacancy, along the (011) twin boundary of TiSi2 (C54)", "series": ["Vacancies, alone or with a guest, diffusing along the (011) twin boundary of TiSi2 (C54), in which the moving element changes", "Diffusion of Al in place of Si, with one Si vacancy, along grain boundaries of TiSi2 (C54), in which the boundary changes"], "method": "Plane-wave PAW r²SCAN, at a cutoff of 360 eV, with no spin–orbit coupling, zero-point energy, tunnelling or entropy. The periodic cell has 192 sites and one defect, 11.2 Å from its images. Its size is fixed, as are the atoms at its second boundary, 12.0 Å away. The perfect crystal's cell has 96 sites, and meshes that are about as dense. A learned potential proposed the defect's forms and the hops between them, some of several atoms at once, within about 4.5 Å of the boundary. An optimiser of ours then relaxed on r²SCAN's forces the forms that might be lowest, and the forms and saddles of the lowest routes, aiming at 0.03 eV/Å, on 4 k-points and with a Gaussian smearing of 0.25 eV. Those runs had no spin. It passed by those of the host's hops that the potential, corrected by the case's DFT results, put about 0.3 eV or more under their route's top. Hops in which atoms pass from site to site in a ring round the cell, or that take an antisite about half its width from the rest of the defect, were left out. Each relaxed hop was traced from end to end, in steps that move no atom by more than about 1 Å, so a short one may have no points but its ends and its top. No frequencies were calculated. Each energy is a single point on 22 k-points, with a search for lower electronic states, extrapolated from a smearing of 0.15 eV. There the program solves a few k-points and interpolates to the rest, and the search's trials take a coarser mesh. The other methods are such single points on r²SCAN's deciding structures, on 22 k-points, scaled to their own volume of TiSi2: PBEsol (330 eV, lengths × 0.996) and RPBE (330 eV, lengths × 1.0114). Lengths, charges and moments are r²SCAN's. A route is a chain of hops that carries Al on without end, at least partly along the named direction, and its migration barrier is its highest point over that defect's lowest form. A guest and its vacancy or extra atom travel together, within about half the cell's width, so routes on which they part are left out. Of the host's atoms only Si was sent from site to site, so forms and routes with antisites weren't sought, though any that turned up count. They could raise or lower the barrier. Each migration barrier counts from the lowest state in its own cell, so where the boundary binds the mover it can have a higher one than the crystal and still carry more.", "known_errors": "In random cases without a gap, a second search, twice as hard and on another potential, changed the easiest direction's value by 0.03 eV on average (2% of the mean value), and by over 0.1 eV in 4 of 32, and the other direction's by 0.02 eV on average (1% of the mean value), and by over 0.1 eV in 3 of 32. In tests, mostly of metals' grain boundaries, a new search in a cell of about twice the area changed the easiest direction's value by 0.15 eV on average (8% of the mean value), and by over 0.1 eV in 7 of 12, and the other direction's by 0.13 eV on average (6% of the mean value), and by over 0.1 eV in 3 of 11. One ordered boundary or interface at 0 K isn't a real one, which is more disordered and has many routes. ", "lab_check": "Too few measurements could be compared to pass or fail our migration barriers in conducting compounds. The mean error of r²SCAN was 1.56 eV for 3 loosely measured activation energies of guests in films of TiN (205% of their size, with all of ours too high). Such measurements disagree widely, and a film may have open gaps between its grains.", "clean_boundary": {"method": "r²SCAN", "crystal": "C54", "disorientation_deg": 88.03, "energy_J_m2": 0.273, "excess_volume_A": 0.12, "work_of_separation_J_m2": 3.71, "roomiest_hole_radius_A": 2.19, "roomiest_hole_radius_in_the_bulk_A": 1.74, "repeat_in_coincidence_cells": 1, "found_by": "A search of 1,394 trials on interatomic potentials, ranked by the learned PET-MAD, varied the grains' slide, the boundary's number of atoms and its repeat, at the crystal's composition. r²SCAN relaxed the lowest candidates, and this is the lowest of those that ended soundly, or the simplest that ties with it."}, "in_the_perfect_crystal": [{"defect": "Al in place of Si, with one Si vacancy", "searched": {"PET-MAD": {"starts": 48, "forms": 20, "paths": 64}, "r²SCAN": {"forms": 20, "paths": 9, "further_tops_looked_at": 4}}, "forms": [{"form": "A", "Al": {"neighbours_A": {"Si": [2.55, 2.55, 2.73, 2.74, 2.74, 3.14, 3.15, 3.16, 3.18], "Ti": [2.61, 2.61, 2.78, 2.78, 2.83]}, "next_atom_beyond_those_A": 4.19, "Voronoi_volume_A3": 14.3, "from_the_nearest_Si_site_A": 0.01, "Bader_charge_e": 0.98}, "emptiest_Si_site_before_it_was_emptied": {"neighbours_A": {"Si": [2.52, 2.52, 2.67, 2.79, 2.79, 3.19, 3.19, 3.19, 3.19], "Ti": [2.55, 2.55, 2.74, 2.74, 2.78]}, "next_atom_beyond_those_A": 4.18, "Voronoi_volume_A3": 13.9}, "nearest_atom_to_that_site_now_A": 2.52, "Al_to_that_A": 5.33, "over_the_lowest_form_eV": {"r²SCAN": 0.0}}, {"form": "B", "Al": {"neighbours_A": {"Si": [2.58, 2.67, 2.7, 2.76, 3.0, 3.06, 3.19, 3.21], "Ti": [2.62, 2.64, 2.78, 2.8, 2.81]}, "next_atom_beyond_those_A": 4.16, "Voronoi_volume_A3": 15.9, "from_the_nearest_Si_site_A": 0.06, "Bader_charge_e": 0.75}, "emptiest_Si_site_before_it_was_emptied": {"neighbours_A": {"Si": [2.52, 2.52, 2.67, 2.79, 2.79, 3.19, 3.19, 3.19, 3.19], "Ti": [2.55, 2.55, 2.74, 2.74, 2.78]}, "next_atom_beyond_those_A": 4.18, "Voronoi_volume_A3": 13.9}, "nearest_atom_to_that_site_now_A": 2.47, "Al_to_that_A": 2.47, "over_the_lowest_form_eV": {"r²SCAN": 0.01}}, {"form": "C", "Al": {"neighbours_A": {"Si": [2.55, 2.55, 2.72, 2.73, 2.75, 3.14, 3.15, 3.17, 3.17], "Ti": [2.6, 2.6, 2.78, 2.8, 2.82]}, "next_atom_beyond_those_A": 4.22, "Voronoi_volume_A3": 14.3, "from_the_nearest_Si_site_A": 0.04, "Bader_charge_e": 0.97}, "emptiest_Si_site_before_it_was_emptied": {"neighbours_A": {"Si": [2.52, 2.52, 2.67, 2.79, 2.79, 3.19, 3.19, 3.19, 3.19], "Ti": [2.55, 2.55, 2.74, 2.74, 2.78]}, "next_atom_beyond_those_A": 4.18, "Voronoi_volume_A3": 13.9}, "nearest_atom_to_that_site_now_A": 2.52, "Al_to_that_A": 4.72, "over_the_lowest_form_eV": {"r²SCAN": 0.04}}, {"form": "D", "Al": {"neighbours_A": {"Si": [2.55, 2.56, 2.72, 2.75, 2.76, 3.14, 3.16, 3.17, 3.17], "Ti": [2.6, 2.61, 2.79, 2.8, 2.81]}, "next_atom_beyond_those_A": 4.21, "Voronoi_volume_A3": 14.3, "from_the_nearest_Si_site_A": 0.04, "Bader_charge_e": 0.94}, "emptiest_Si_site_before_it_was_emptied": {"neighbours_A": {"Si": [2.52, 2.52, 2.67, 2.79, 2.79, 3.19, 3.19, 3.19, 3.19], "Ti": [2.55, 2.55, 2.74, 2.74, 2.78]}, "next_atom_beyond_those_A": 4.18, "Voronoi_volume_A3": 13.9}, "nearest_atom_to_that_site_now_A": 2.52, "Al_to_that_A": 5.41, "over_the_lowest_form_eV": {"r²SCAN": 0.05}}, {"form": "E", "Al": {"neighbours_A": {"Si": [2.55, 2.55, 2.73, 2.76, 2.76, 3.14, 3.14, 3.17, 3.17], "Ti": [2.61, 2.61, 2.79, 2.79, 2.79]}, "next_atom_beyond_those_A": 4.21, "Voronoi_volume_A3": 14.3, "from_the_nearest_Si_site_A": 0.03, "Bader_charge_e": 0.91}, "emptiest_Si_site_before_it_was_emptied": {"neighbours_A": {"Si": [2.52, 2.52, 2.67, 2.79, 2.79, 3.19, 3.19, 3.19, 3.19], "Ti": [2.55, 2.55, 2.74, 2.74, 2.78]}, "next_atom_beyond_those_A": 4.18, "Voronoi_volume_A3": 13.9}, "nearest_atom_to_that_site_now_A": 2.52, "Al_to_that_A": 4.78, "over_the_lowest_form_eV": {"r²SCAN": 0.09}}], "main_hops": [{"hop": 1, "between_forms": ["B", "B"], "atoms_that_move_A": [["Al", 2.42]], "Al_at_the_top": {"neighbours_A": {"Ti": [2.53, 2.54], "Si": [2.63, 2.63, 2.64, 2.64]}, "next_atom_beyond_those_A": 3.27, "Voronoi_volume_A3": 17.8, "Bader_charge_e": 0.81}, "top_over_its_two_ends_eV": {"r²SCAN": [0.54, 0.54]}, "top_over_the_lowest_form_eV": {"r²SCAN": 0.55}}, {"hop": 2, "between_forms": ["E", "one that isn't listed"], "atoms_that_move_A": [["Si", 2.69]], "Si_at_the_top": {"neighbours_A": {"Si": [2.3, 2.42], "Ti": [2.51, 2.52, 2.55, 2.69]}, "next_atom_beyond_those_A": 3.19, "Voronoi_volume_A3": 16.8, "Bader_charge_e": -0.77}, "top_over_the_lowest_form_eV": {"r²SCAN": 0.73}}, {"hop": 3, "between_forms": ["C", "D"], "atoms_that_move_A": [["Si", 2.56]], "Si_at_the_top": {"neighbours_A": {"Ti": [2.44, 2.45], "Si": [2.6, 2.62, 2.68, 2.71]}, "next_atom_beyond_those_A": 3.19, "Voronoi_volume_A3": 17.5, "Bader_charge_e": -0.51}, "top_over_its_two_ends_eV": {"r²SCAN": [0.73, 0.72]}, "top_over_the_lowest_form_eV": {"r²SCAN": 0.77}}], "lowest_route_in_any_direction": {"hops_in_a_repeat": 36, "repeat_A": 4.75, "highest_hop": 3, "migration_barrier_eV": {"r²SCAN": 0.77, "PBEsol": 0.8, "RPBE": 0.71}}}], "at_the_boundary": [{"defect": "Al in place of Si, with one Si vacancy", "searched": {"PET-MAD": {"starts": 102, "forms": 88, "paths": 234}, "r²SCAN": {"forms": 37, "paths": 15, "further_tops_looked_at": 9}}, "forms": [{"form": "A", "Al": {"height_A": 3.96, "neighbours_A": {"Si": [2.56, 2.57, 2.74, 2.74, 2.74, 3.04, 3.12, 3.17, 3.18], "Ti": [2.63, 2.64, 2.79, 2.8, 2.83]}, "next_atom_beyond_those_A": 4.21, "Voronoi_volume_A3": 14.4, "from_the_nearest_Si_site_A": 0.04, "Bader_charge_e": 0.99}, "emptiest_Si_site_before_it_was_emptied": {"height_A": 1.15, "neighbours_A": {"Si": [2.31, 2.47, 2.7, 2.71], "Ti": [2.48, 2.59, 2.66, 2.79, 2.84]}, "next_atom_beyond_those_A": 3.07, "Voronoi_volume_A3": 14.1}, "nearest_atom_to_that_site_now_A": 2.2, "Al_to_that_A": 4.8, "over_the_lowest_form_eV": {"r²SCAN": 0.0}}, {"form": "B", "Al": {"height_A": 3.96, "neighbours_A": {"Si": [2.55, 2.57, 2.74, 2.75, 2.76, 3.06, 3.15, 3.15, 3.17], "Ti": [2.6, 2.61, 2.76, 2.79, 2.83]}, "next_atom_beyond_those_A": 4.19, "Voronoi_volume_A3": 14.3, "from_the_nearest_Si_site_A": 0.02, "Bader_charge_e": 0.97}, "emptiest_Si_site_before_it_was_emptied": {"height_A": 1.15, "neighbours_A": {"Si": [2.31, 2.47, 2.7, 2.71], "Ti": [2.48, 2.59, 2.66, 2.79, 2.84]}, "next_atom_beyond_those_A": 3.07, "Voronoi_volume_A3": 14.1}, "nearest_atom_to_that_site_now_A": 2.28, "Al_to_that_A": 5.26, "over_the_lowest_form_eV": {"r²SCAN": 0.04}}, {"form": "C", "Al": {"height_A": 3.96, "neighbours_A": {"Si": [2.56, 2.62, 2.73, 2.75, 2.78, 3.02, 3.13, 3.13, 3.19], "Ti": [2.59, 2.61, 2.79, 2.81, 2.84]}, "next_atom_beyond_those_A": 4.19, "Voronoi_volume_A3": 14.4, "from_the_nearest_Si_site_A": 0.05, "Bader_charge_e": 0.91}, "emptiest_Si_site_before_it_was_emptied": {"height_A": 1.15, "neighbours_A": {"Si": [2.31, 2.47, 2.7, 2.71], "Ti": [2.48, 2.59, 2.66, 2.79, 2.84]}, "next_atom_beyond_those_A": 3.07, "Voronoi_volume_A3": 14.1}, "nearest_atom_to_that_site_now_A": 2.2, "Al_to_that_A": 4.53, "over_the_lowest_form_eV": {"r²SCAN": 0.04}}, {"form": "D", "Al": {"height_A": 1.2, "neighbours_A": {"Si": [2.38, 2.52, 2.67, 2.69, 2.99, 3.12, 3.17], "Ti": [2.53, 2.67, 2.68, 2.86, 2.91]}, "next_atom_beyond_those_A": 3.93, "Voronoi_volume_A3": 14.6, "from_the_nearest_Si_site_A": 0.07, "Bader_charge_e": 1.14}, "emptiest_Si_site_before_it_was_emptied": {"height_A": 1.15, "neighbours_A": {"Si": [2.31, 2.47, 2.7, 2.71], "Ti": [2.48, 2.59, 2.66, 2.79, 2.84]}, "next_atom_beyond_those_A": 3.07, "Voronoi_volume_A3": 14.1}, "nearest_atom_to_that_site_now_A": 2.22, "Al_to_that_A": 4.76, "over_the_lowest_form_eV": {"r²SCAN": 0.17}}, {"form": "E", "Al": {"height_A": 1.97, "neighbours_A": {"Si": [2.53, 2.54, 2.71, 2.76, 3.12, 3.15, 3.26], "Ti": [2.65, 2.66, 2.76, 2.78, 2.89]}, "next_atom_beyond_those_A": 3.89, "Voronoi_volume_A3": 15.9, "from_the_nearest_Si_site_A": 0.09, "Bader_charge_e": 0.7}, "emptiest_Si_site_before_it_was_emptied": {"height_A": 1.15, "neighbours_A": {"Si": [2.31, 2.47, 2.7, 2.71], "Ti": [2.48, 2.59, 2.66, 2.79, 2.84]}, "next_atom_beyond_those_A": 3.07, "Voronoi_volume_A3": 14.1}, "nearest_atom_to_that_site_now_A": 2.2, "Al_to_that_A": 2.61, "over_the_lowest_form_eV": {"r²SCAN": 0.39}}, {"form": "F", "Al": {"height_A": 2.0, "neighbours_A": {"Si": [2.51, 2.58, 2.67, 2.72, 3.16, 3.19, 3.21], "Ti": [2.62, 2.68, 2.79, 2.8, 2.81]}, "next_atom_beyond_those_A": 3.91, "Voronoi_volume_A3": 15.9, "from_the_nearest_Si_site_A": 0.03, "Bader_charge_e": 0.67}, "emptiest_Si_site_before_it_was_emptied": {"height_A": 1.15, "neighbours_A": {"Si": [2.31, 2.47, 2.7, 2.71], "Ti": [2.48, 2.59, 2.66, 2.79, 2.84]}, "next_atom_beyond_those_A": 3.07, "Voronoi_volume_A3": 14.1}, "nearest_atom_to_that_site_now_A": 2.21, "Al_to_that_A": 2.7, "over_the_lowest_form_eV": {"r²SCAN": 0.42}}, {"form": "G", "Al": {"height_A": 1.3, "neighbours_A": {"Si": [2.44, 2.48, 2.75, 2.83], "Ti": [2.57, 2.63, 2.65, 2.82, 3.04]}, "next_atom_beyond_those_A": 3.17, "Voronoi_volume_A3": 15.7, "from_the_nearest_Si_site_A": 0.25, "Bader_charge_e": 0.9}, "emptiest_Si_site_before_it_was_emptied": {"height_A": 1.99, "neighbours_A": {"Si": [2.47, 2.57, 2.7, 2.71, 2.72, 3.2, 3.2, 3.25], "Ti": [2.57, 2.58, 2.75, 2.76, 2.77]}, "next_atom_beyond_those_A": 3.91, "Voronoi_volume_A3": 14.1}, "nearest_atom_to_that_site_now_A": 1.53, "Al_to_that_A": 2.46, "host_atoms_well_off_their_sites": 1, "over_the_lowest_form_eV": {"r²SCAN": 0.61}}, {"form": "H", "Al": {"height_A": 1.2, "neighbours_A": {"Si": [2.38, 2.56, 2.7, 3.03, 3.05, 3.2], "Ti": [2.54, 2.67, 2.67, 2.82, 2.95]}, "next_atom_beyond_those_A": 3.87, "Voronoi_volume_A3": 16.0, "from_the_nearest_Si_site_A": 0.13, "Bader_charge_e": 0.8}, "emptiest_Si_site_before_it_was_emptied": {"height_A": 1.99, "neighbours_A": {"Si": [2.47, 2.57, 2.7, 2.71, 2.72, 3.2, 3.2, 3.25], "Ti": [2.57, 2.58, 2.75, 2.76, 2.77]}, "next_atom_beyond_those_A": 3.91, "Voronoi_volume_A3": 14.1}, "nearest_atom_to_that_site_now_A": 2.48, "Al_to_that_A": 2.6, "over_the_lowest_form_eV": {"r²SCAN": 0.73}}, {"form": "I", "Al": {"height_A": 1.08, "neighbours_A": {"Si": [2.46, 2.47], "Ti": [2.57, 2.63, 2.63, 2.79]}, "next_atom_beyond_those_A": 3.18, "Voronoi_volume_A3": 17.7, "from_the_nearest_Si_site_A": 1.15, "Bader_charge_e": 0.61}, "emptiest_Si_site_before_it_was_emptied": {"height_A": 1.99, "neighbours_A": {"Si": [2.47, 2.57, 2.7, 2.71, 2.72, 3.2, 3.2, 3.25], "Ti": [2.57, 2.58, 2.75, 2.76, 2.77]}, "next_atom_beyond_those_A": 3.91, "Voronoi_volume_A3": 14.1}, "nearest_atom_to_that_site_now_A": 1.74, "Al_to_that_A": 1.74, "over_the_lowest_form_eV": {"r²SCAN": 0.89}}], "main_hops": [{"hop": 1, "between_forms": ["one that isn't listed", "one that isn't listed"], "atoms_that_move_A": [["Si", 2.48]], "Si_at_the_top": {"height_A": 1.31, "neighbours_A": {"Si": [2.45, 2.67, 2.85, 2.94], "Ti": [2.48, 2.48, 3.0]}, "next_atom_beyond_those_A": 3.12, "Voronoi_volume_A3": 17.6, "Bader_charge_e": -0.48}, "top_over_the_lowest_form_eV": {"r²SCAN": 0.91}}, {"hop": 2, "between_forms": ["one that isn't listed", "one that isn't listed"], "atoms_that_move_A": [["Si", 2.51]], "Si_at_the_top": {"height_A": 1.36, "neighbours_A": {"Si": [2.45, 2.71, 2.81, 2.9], "Ti": [2.46, 2.46, 3.0]}, "next_atom_beyond_those_A": 3.13, "Voronoi_volume_A3": 17.5, "Bader_charge_e": -0.49}, "top_over_the_lowest_form_eV": {"r²SCAN": 0.93}}, {"hop": 3, "between_forms": ["D", "H"], "atoms_that_move_A": [["Si", 2.49]], "Si_at_the_top": {"height_A": 1.63, "neighbours_A": {"Si": [2.31, 2.48, 2.81], "Ti": [2.5, 2.54, 2.58, 2.69]}, "next_atom_beyond_those_A": 3.25, "Voronoi_volume_A3": 16.5, "Bader_charge_e": -0.73}, "top_over_its_two_ends_eV": {"r²SCAN": [0.8, 0.24]}, "top_over_the_lowest_form_eV": {"r²SCAN": 0.97}}, {"hop": 4, "between_forms": ["F", "I"], "atoms_that_move_A": [["Al", 1.73]], "Al_at_the_top": {"height_A": 1.3, "neighbours_A": {"Si": [2.39, 2.83], "Ti": [2.53, 2.62, 2.69, 2.78]}, "next_atom_beyond_those_A": 3.12, "Voronoi_volume_A3": 17.7, "Bader_charge_e": 0.43}, "top_over_its_two_ends_eV": {"r²SCAN": [0.55, 0.08]}, "top_over_the_lowest_form_eV": {"r²SCAN": 0.97}}, {"hop": 5, "between_forms": ["G", "E"], "atoms_that_move_A": [["Al", 2.37], ["Si", 1.37]], "Al_at_the_top": {"height_A": 1.8, "neighbours_A": {"Si": [2.39, 2.52, 2.63], "Ti": [2.57, 2.58, 2.58, 2.84]}, "next_atom_beyond_those_A": 3.21, "Voronoi_volume_A3": 16.2, "Bader_charge_e": 0.88}, "top_over_its_two_ends_eV": {"r²SCAN": [0.5, 0.72]}, "top_over_the_lowest_form_eV": {"r²SCAN": 1.11}}], "lowest_route_along_[100]": {"hops_in_a_repeat": 20, "repeat_A": {"[100]": 4.78, "[01-1]": 0.0}, "highest_hop": 5, "migration_barrier_eV": {"r²SCAN": 1.11, "PBEsol": 0.99, "RPBE": 0.97}}, "lowest_route_along_[01-1]": {"hops_in_a_repeat": 30, "repeat_A": {"[100]": 0.0, "[01-1]": 5.92}, "highest_hop": 4, "migration_barrier_eV": {"r²SCAN": 0.97, "PBEsol": 0.91, "RPBE": 0.88}}}], "result": {"in the perfect crystal": {"migration_barrier_eV": {"r²SCAN": 0.77, "PBEsol": 0.8, "RPBE": 0.71}}, "along [100]": {"migration_barrier_eV": {"r²SCAN": 1.11, "PBEsol": 0.99, "RPBE": 0.97}}, "along [01-1]": {"migration_barrier_eV": {"r²SCAN": 0.97, "PBEsol": 0.91, "RPBE": 0.88}}, "segregation_energy_eV_negative_if_bound": {"r²SCAN": -0.44, "PBEsol": -0.45, "RPBE": -0.42}, "easiest_top_over_the_lowest_state_in_the_perfect_crystal_eV": {"r²SCAN": 0.53, "PBEsol": 0.47, "RPBE": 0.47}, "easiest_direction_less_the_perfect_crystal_eV": {"r²SCAN": 0.21, "PBEsol": 0.11, "RPBE": 0.17}, "agreement": "The methods agree on the sign. In r²SCAN, PBEsol and RPBE the migration barrier is higher along the boundary. They span 0.10 eV, or 48% of the largest.", "with_the_segregation_energy_counted": {"about": "That difference plus the segregation energy is the change in the activation energy of the flux that this defect carries, while it's dilute and in equilibrium with the perfect crystal. A strongly bound one soon fills its sites, and then gains less. Another defect may carry more.", "easiest_direction_less_the_perfect_crystal_eV": {"r²SCAN": -0.23, "PBEsol": -0.33, "RPBE": -0.25}, "agreement": "The methods agree on the sign. In r²SCAN, PBEsol and RPBE that flux has a lower activation energy along the boundary. They span 0.10 eV, or 30% of the largest."}, "log10_rates": {"about": "The common logarithm of (kT/h) exp(−E/kT), per second, with that migration barrier as E. The prefactor is assumed, and entropies and correlation are left out, so it may be off by a few powers of ten. It's for a defect that is already there.", "at_100_C": {"easiest direction": {"r²SCAN": -0.2, "PBEsol": 0.6, "RPBE": 1.0, "spread": 1.2}, "perfect crystal": {"r²SCAN": 2.5, "PBEsol": 2.1, "RPBE": 3.3, "spread": 1.2}}, "at_400_C": {"easiest direction": {"r²SCAN": 5.9, "PBEsol": 6.3, "RPBE": 6.6, "spread": 0.7}, "perfect crystal": {"r²SCAN": 7.4, "PBEsol": 7.2, "RPBE": 7.8, "spread": 0.6}}}}, "structures": {"of": "Al in place of Si, with one Si vacancy, at the boundary, relaxed in r²SCAN", "cell_A": [[9.5577, 5.9227, 0.0], [-9.5577, 5.9227, 0.0], [0.0, 0.0, 23.9105]], "boundary_at_z_A": 11.96, "symbols": "Ti Ti Ti Ti Ti Ti Ti Ti Si Si Si Si Si Si Si Si Si Si Si Si Si Si Si Si Si Si Si Si Si Si Si Si Si Si Si Si Si Si Si Si Ti Ti Ti Ti Ti Ti Ti Ti Ti Ti Ti Ti Ti Ti Ti Ti Ti Ti Ti Ti Ti Ti Ti Ti Ti Ti Ti Ti Ti Ti Ti Ti Ti Ti Ti Ti Ti Ti Ti Ti Ti Ti Ti Ti Ti Ti Ti Ti Ti Ti Ti Ti Ti Ti Ti Ti Si Si Si Si Si Si Si Si Si Si Si Si Si Si Si Si Si Si Si Si Si Si Si Si Si Si Si Si Si Si Si Si Si Si Si Si Si Si Si Si Si Si Si Si Si Si Si Si Si Si Si Si Si Si Si Si Si Si Si Si Si Si Si Si Si Si Si Si Si Si Si Si Si Si Si Si Si Si Si Si Si Si Si Si Si Si Si Si Si Si Si Si Si Si Al", "lowest_form_A": [[-4.14, 10.6, 0.0], [-0.64, 7.63, 0.0], [0.64, 4.67, 0.0], [4.14, 1.71, 0.0], [0.64, 10.6, 0.0], [4.14, 7.63, 0.0], [5.42, 10.6, 0.0], [8.92, 7.63, 0.0], [-1.78, 11.53, 1.15], [-3.0, 8.57, 1.15], [-0.6, 9.53, 1.99], [-4.18, 6.57, 1.99], [-0.6, 9.53, 21.92], [-4.18, 6.57, 21.92], [-3.0, 8.57, 22.76], [-1.78, 11.53, 22.76], [3.0, 5.61, 1.15], [1.78, 2.65, 1.15], [4.18, 3.61, 1.99], [0.6, 0.65, 1.99], [4.18, 3.61, 21.92], [0.6, 0.65, 21.92], [1.78, 2.65, 22.76], [3.0, 5.61, 22.76], [3.0, 11.53, 1.15], [1.78, 8.57, 1.15], [4.18, 9.53, 1.99], [0.6, 6.57, 1.99], [4.18, 9.53, 21.92], [0.6, 6.57, 21.92], [1.78, 8.57, 22.76], [3.0, 11.53, 22.76], [7.78, 11.53, 1.15], [6.56, 8.57, 1.15], [8.95, 9.53, 1.99], [5.38, 6.57, 1.99], [8.95, 9.53, 21.92], [5.38, 6.57, 21.92], [6.56, 8.57, 22.76], [7.78, 11.53, 22.76], [-1.78, 7.49, 3.03], [-3.0, 10.46, 3.02], [-0.59, 7.4, 5.98], [-4.18, 10.37, 5.97], [-2.99, 10.26, 8.92], [-1.75, 7.35, 8.93], [-0.64, 7.16, 11.95], [-4.14, 10.13, 11.96], [-3.0, 10.26, 14.99], [-1.78, 7.3, 14.98], [-4.18, 10.36, 17.93], [-0.6, 7.4, 17.93], [-1.78, 7.5, 20.88], [-3.0, 10.46, 20.88], [3.0, 1.58, 3.03], [1.78, 4.54, 3.02], [4.17, 1.51, 5.94], [0.58, 4.44, 6.0], [1.79, 4.33, 8.93], [2.96, 1.4, 8.95], [4.14, 1.24, 11.96], [0.62, 4.2, 11.95], [1.78, 4.34, 14.98], [3.0, 1.38, 14.98], [0.59, 4.44, 17.93], [4.18, 1.47, 17.93], [3.0, 1.57, 20.88], [1.78, 4.53, 20.88], [3.0, 7.5, 3.03], [1.78, 10.46, 3.03], [4.19, 7.4, 5.98], [0.61, 10.36, 5.98], [1.79, 10.26, 8.92], [3.03, 7.32, 8.94], [4.13, 7.15, 11.96], [0.63, 10.13, 11.96], [1.78, 10.26, 14.99], [2.99, 7.3, 14.98], [0.6, 10.36, 17.93], [4.18, 7.4, 17.94], [3.0, 7.5, 20.88], [1.78, 10.46, 20.88], [7.78, 7.5, 3.02], [6.56, 10.46, 3.04], [8.96, 7.4, 5.98], [5.39, 10.32, 5.94], [6.64, 10.19, 9.04], [7.78, 7.26, 8.9], [8.9, 7.15, 11.98], [5.4, 10.13, 11.96], [6.57, 10.26, 14.96], [7.78, 7.31, 14.99], [5.37, 10.36, 17.93], [8.96, 7.4, 17.94], [7.78, 7.5, 20.88], [6.56, 10.46, 20.88], [-4.19, 8.44, 3.97], [-0.59, 11.39, 3.98], [-1.79, 9.44, 5.02], [-3.01, 6.48, 5.05], [-1.78, 11.27, 6.91], [-2.98, 8.34, 6.92], [-0.58, 9.34, 7.96], [-4.17, 8.23, 9.98], [-0.59, 11.18, 9.96], [-1.77, 9.2, 10.81], [-2.97, 6.19, 10.78], [-2.99, 6.23, 13.1], [-1.78, 9.19, 13.12], [-4.17, 8.22, 13.95], [-0.61, 11.19, 13.96], [-0.59, 9.33, 15.94], [-4.18, 6.36, 15.93], [-2.99, 8.32, 16.98], [-1.79, 11.28, 16.98], [-2.99, 6.48, 18.89], [-1.79, 9.44, 18.89], [-0.59, 11.39, 19.93], [-4.19, 8.43, 19.93], [0.59, 2.51, 3.98], [4.19, 5.47, 3.98], [2.98, 3.53, 5.02], [1.8, 0.56, 5.03], [3.0, 5.36, 6.94], [1.79, 2.4, 6.93], [0.6, 0.45, 7.97], [4.21, 3.37, 7.96], [0.53, 2.32, 9.99], [4.18, 5.26, 9.96], [3.0, 3.27, 10.81], [1.76, 0.3, 10.81], [1.77, 0.31, 13.12], [3.0, 3.26, 13.11], [0.58, 2.31, 13.96], [4.17, 5.26, 13.96], [4.19, 3.41, 15.94], [0.59, 0.45, 15.94], [1.79, 2.4, 16.98], [2.99, 5.36, 16.98], [1.79, 0.56, 18.89], [2.99, 3.52, 18.89], [4.19, 5.47, 19.93], [0.59, 2.51, 19.93], [0.59, 8.43, 3.98], [4.19, 11.39, 3.97], [2.99, 9.44, 5.02], [1.79, 6.48, 5.03], [3.04, 11.3, 6.95], [1.8, 8.32, 6.94], [0.59, 6.37, 7.99], [4.24, 9.36, 8.0], [0.61, 8.24, 9.96], [4.16, 11.19, 9.99], [3.01, 9.19, 10.8], [1.78, 6.23, 10.79], [1.77, 6.23, 13.11], [2.99, 9.19, 13.11], [0.6, 8.23, 13.95], [4.17, 11.18, 13.95], [4.19, 9.33, 15.93], [0.59, 6.37, 15.93], [1.79, 8.32, 16.98], [2.99, 11.28, 16.98], [1.79, 6.48, 18.89], [2.99, 9.44, 18.89], [4.19, 11.39, 19.93], [0.59, 8.43, 19.93], [5.37, 8.42, 3.97], [8.97, 11.39, 3.98], [7.78, 9.44, 5.03], [6.57, 6.48, 5.02], [7.73, 11.29, 6.97], [6.58, 8.31, 6.94], [5.37, 6.37, 7.98], [8.95, 9.35, 8.05], [5.44, 8.21, 10.02], [8.98, 11.21, 9.91], [6.58, 6.21, 10.81], [6.55, 6.24, 13.11], [7.81, 9.22, 13.0], [5.39, 8.22, 13.94], [8.94, 11.18, 13.95], [8.96, 9.34, 15.93], [5.36, 6.37, 15.94], [6.56, 8.32, 16.98], [7.77, 11.28, 16.97], [6.57, 6.48, 18.89], [7.77, 9.44, 18.89], [8.97, 11.39, 19.93], [5.37, 8.43, 19.93], [-4.18, 6.34, 7.99]], "top_of_the_easiest_route_A": [[-4.14, 10.6, 0.0], [-0.64, 7.63, 0.0], [0.64, 4.67, 0.0], [4.14, 1.71, 0.0], [0.64, 10.6, 0.0], [4.14, 7.63, 0.0], [5.42, 10.6, 0.0], [8.92, 7.63, 0.0], [-1.78, 11.53, 1.15], [-3.0, 8.57, 1.15], [-0.6, 9.53, 1.99], [-4.18, 6.57, 1.99], [-0.6, 9.53, 21.92], [-4.18, 6.57, 21.92], [-3.0, 8.57, 22.76], [-1.78, 11.53, 22.76], [3.0, 5.61, 1.15], [1.78, 2.65, 1.15], [4.18, 3.61, 1.99], [0.6, 0.65, 1.99], [4.18, 3.61, 21.92], [0.6, 0.65, 21.92], [1.78, 2.65, 22.76], [3.0, 5.61, 22.76], [3.0, 11.53, 1.15], [1.78, 8.57, 1.15], [4.18, 9.53, 1.99], [0.6, 6.57, 1.99], [4.18, 9.53, 21.92], [0.6, 6.57, 21.92], [1.78, 8.57, 22.76], [3.0, 11.53, 22.76], [7.78, 11.53, 1.15], [6.56, 8.57, 1.15], [8.95, 9.53, 1.99], [5.38, 6.57, 1.99], [8.95, 9.53, 21.92], [5.38, 6.57, 21.92], [6.56, 8.57, 22.76], [7.78, 11.53, 22.76], [-1.78, 7.5, 3.03], [-3.0, 10.46, 3.03], [-0.59, 7.4, 5.99], [-4.17, 10.36, 5.97], [-2.96, 10.3, 8.92], [-1.73, 7.22, 8.86], [-0.66, 7.14, 11.97], [-4.24, 10.29, 12.06], [-3.0, 10.26, 14.95], [-1.8, 7.32, 14.96], [-4.19, 10.36, 17.94], [-0.6, 7.4, 17.94], [-1.78, 7.5, 20.88], [-3.0, 10.46, 20.88], [3.0, 1.57, 3.03], [1.78, 4.54, 3.03], [4.19, 1.47, 5.99], [0.61, 4.43, 5.96], [1.81, 4.32, 8.94], [2.99, 1.37, 8.91], [4.12, 1.19, 12.0], [0.64, 4.2, 11.96], [1.76, 4.34, 15.0], [2.99, 1.38, 14.98], [0.59, 4.44, 17.93], [4.18, 1.48, 17.94], [3.0, 1.58, 20.88], [1.78, 4.53, 20.88], [3.0, 7.49, 3.03], [1.78, 10.45, 3.03], [4.19, 7.4, 5.97], [0.6, 10.36, 5.99], [1.79, 10.26, 8.92], [3.0, 7.31, 8.93], [4.14, 7.16, 11.97], [0.64, 10.12, 11.95], [1.76, 10.26, 14.98], [2.98, 7.32, 15.0], [0.58, 10.36, 17.93], [4.18, 7.4, 17.94], [3.0, 7.5, 20.88], [1.78, 10.46, 20.89], [7.78, 7.49, 3.02], [6.56, 10.46, 3.02], [8.98, 7.4, 5.96], [5.38, 10.37, 5.98], [6.58, 10.24, 8.9], [7.79, 7.32, 8.92], [8.92, 7.15, 11.95], [5.41, 10.09, 11.98], [6.55, 10.26, 15.0], [7.78, 7.31, 14.99], [5.37, 10.37, 17.93], [8.95, 7.4, 17.93], [7.78, 7.5, 20.88], [6.56, 10.46, 20.88], [-4.19, 8.43, 3.98], [-0.58, 11.38, 3.98], [-1.79, 9.43, 5.03], [-2.99, 6.48, 5.02], [-1.78, 11.29, 6.92], [-3.0, 8.33, 6.98], [-4.17, 6.38, 8.0], [-0.62, 9.35, 8.04], [-0.59, 11.19, 9.91], [-2.88, 6.04, 10.8], [-3.03, 6.22, 13.1], [-1.85, 9.22, 12.88], [-4.18, 8.25, 13.93], [-0.64, 11.15, 13.94], [-0.61, 9.34, 15.92], [-4.2, 6.38, 15.94], [-3.0, 8.33, 16.97], [-1.8, 11.28, 16.97], [-3.0, 6.48, 18.89], [-1.8, 9.44, 18.88], [-0.59, 11.39, 19.93], [-4.19, 8.43, 19.93], [0.6, 2.5, 3.97], [4.19, 5.47, 3.98], [3.0, 3.51, 5.02], [1.79, 0.55, 5.02], [3.03, 5.33, 6.94], [1.81, 2.4, 6.93], [0.58, 0.45, 7.99], [4.25, 3.41, 8.01], [0.63, 2.3, 9.98], [4.21, 5.28, 9.95], [3.18, 3.23, 10.76], [1.78, 0.29, 10.79], [1.76, 0.3, 13.11], [2.98, 3.28, 13.1], [0.59, 2.3, 13.96], [4.12, 5.29, 14.01], [4.18, 3.4, 15.94], [0.57, 0.45, 15.92], [1.78, 2.39, 16.98], [2.98, 5.36, 16.98], [1.78, 0.56, 18.89], [2.98, 3.52, 18.89], [4.18, 5.47, 19.93], [0.58, 2.51, 19.93], [0.59, 8.42, 3.98], [4.19, 11.39, 3.98], [2.99, 9.44, 5.03], [1.8, 6.48, 5.03], [3.0, 11.28, 6.93], [1.8, 8.32, 6.93], [0.63, 6.36, 7.96], [4.2, 9.34, 7.98], [0.53, 8.24, 9.99], [4.22, 11.22, 9.97], [3.01, 9.2, 10.8], [1.78, 6.23, 10.8], [1.77, 6.24, 13.11], [2.98, 9.19, 13.11], [0.56, 8.23, 13.95], [4.16, 11.17, 13.97], [4.18, 9.34, 15.95], [0.57, 6.38, 15.93], [1.77, 8.32, 16.98], [2.98, 11.28, 16.98], [1.78, 6.48, 18.89], [2.98, 9.44, 18.89], [4.18, 11.39, 19.93], [0.59, 8.43, 19.93], [5.37, 8.43, 3.98], [8.97, 11.39, 3.98], [7.77, 9.44, 5.01], [6.57, 6.48, 5.01], [7.79, 11.26, 6.9], [6.57, 8.32, 6.91], [5.38, 6.38, 7.97], [9.0, 9.32, 7.96], [5.39, 8.21, 9.97], [9.0, 11.16, 9.95], [7.8, 9.18, 10.8], [6.61, 6.2, 10.81], [6.57, 6.27, 13.12], [7.78, 9.18, 13.12], [5.37, 8.23, 13.98], [8.95, 11.19, 13.95], [8.96, 9.34, 15.94], [5.37, 6.37, 15.94], [6.56, 8.32, 16.98], [7.76, 11.29, 16.98], [6.56, 6.48, 18.89], [7.77, 9.44, 18.89], [8.96, 11.39, 19.93], [5.37, 8.43, 19.93], [-3.36, 8.37, 10.65]]}, "run_times": ["search for forms and paths on the learned potential PET-MAD (191 atoms): 1,830 s on 16 vCPUs (AMD EPYC).", "r²SCAN relaxations of forms, paths and saddles in the DFT code, 20 runs (191 atoms): 10 to 113 s each on one H100.", "force constants on the learned potential PET-MAD, from which DFT's optimiser starts, 16 runs (191 atoms): 48 to 366 s each on 8 vCPUs (AMD EPYC, Intel Xeon).", "search for forms and paths on the learned potential PET-MAD, 20 runs (95 to 191 atoms): 2 to 394 s each on 8 vCPUs (AMD EPYC, Intel Xeon).", "r²SCAN single point, with a search for lower electronic states, in the DFT code, 14 runs (191 atoms): 31 to 42 s each on one H100.", "PBEsol stresses of the perfect crystal, for its lattice, in the DFT code (6 atoms): 76 s on 16 vCPUs (AMD EPYC).", "PBEsol single point, with a search for lower electronic states, in the DFT code, 5 runs (191 atoms): 21 to 35 s each on one H100.", "RPBE stresses of the perfect crystal, for its lattice, in the DFT code (6 atoms): 59 s on 16 vCPUs (AMD EPYC).", "RPBE single point, with a search for lower electronic states, in the DFT code, 5 runs (191 atoms): 22 to 38 s each on one H100.", "r²SCAN single point, with a search for lower electronic states, in the DFT code (192 atoms): 27 s on one H200.", "PBEsol single point, with a search for lower electronic states, in the DFT code (192 atoms): 19 s on one H200.", "RPBE single point, with a search for lower electronic states, in the DFT code (192 atoms): 24 s on one H200.", "r²SCAN relaxations of forms, paths and saddles in the DFT code, 15 runs (95 atoms): 121 to 702 s each on 8 vCPUs (AMD EPYC, AMD EPYC 9755).", "r²SCAN single point, with a search for lower electronic states, in the DFT code, 9 runs (95 to 96 atoms): 278 to 486 s each on 8 vCPUs (AMD EPYC, AMD EPYC 9755).", "PBEsol single point, with a search for lower electronic states, in the DFT code, 5 runs (95 to 96 atoms): 115 to 202 s each on 8 vCPUs (AMD EPYC, AMD EPYC 9755, Intel Xeon).", "RPBE single point, with a search for lower electronic states, in the DFT code, 5 runs (95 to 96 atoms): 99 to 184 s each on 8 vCPUs (AMD EPYC, AMD EPYC 9755)."]}